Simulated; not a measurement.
{"formula": "RhAl4Ge", "space_group": "I4_1/amd", "property": "plasma frequency and Fermi velocity", "method": {"name": "r²SCAN", "program": "The DFT code and BoltzTraP2 26.3.1", "known_error": "In our tests on 28 metals, its plasma frequencies missed the measured ones by 13% in the median and were mostly too high, most of all in the magnets Fe and FeSn, at 1.7 and 2.6 times the measured."}, "notes": ["BoltzTraP2 interpolated the bands from 278 irreducible k-points. The sums over the Fermi surface are at 300 K, without spin–orbit coupling. The plasma frequency is Drude's, unscreened. All electrons are taken to have one mean free path λ, which isn't calculated. Correlations that make electrons heavier are left out."], "values": {"plasma_frequency_eV": 4.98, "rms_fermi_velocity_1e5_m_per_s": 8.2, "resistivity_times_mean_free_path_1e-16_ohm_m2": 17.5, "lowest_plasma_frequency_eV": 4.89, "highest_plasma_frequency_eV": 5.15, "resistivity_times_mean_free_path_along_best_axis_1e-16_ohm_m2": 17.1, "resistivity_times_mean_free_path_along_worst_axis_1e-16_ohm_m2": 17.7}, "structure": {"origin_choice": 2, "cell": {"a": 5.971, "c": 11.774}, "sites": [["Rh", "4a", 0, 0.75, 0.125], ["Al", "16f", 0.2272, 0, 0], ["Ge", "4b", 0, 0.25, 0.375]], "relaxed_in": "r²SCAN", "starting_structure": "a guess, made by putting other elements into another crystal's structure, and relaxing or resizing it with learned potentials"}, "ground_state": {"method": "r²SCAN", "program": "dft", "energy_above_hull_meV_per_atom": 5, "magnetic_order": "none"}, "notes_on_the_results": {"notes": ["The plasma frequency is 4.89 eV in the ab plane and 5.15 along c, with a root mean square of 4.98. On their own k-mesh, these sums have 0.25 states per eV and atom at the Fermi level.", "The resistivity times λ is 17.7 × 10⁻¹⁶ Ω m² in the ab plane and 17.1 along c, with a harmonic mean of 17.5."]}, "run_times": {"this_property": ["r²SCAN single point with band energies (12 atoms, 200 k-points, bands at 46 k-points): 12 s on 4 vCPUs (AMD EPYC).", "r²SCAN single point with band energies, 4 runs (12 atoms, 200 k-points): from 7 s (bands at 100 k-points) to 15 s (bands at 320 k-points) on 16 vCPUs (AMD EPYC), summing to 49 s.", "BoltzTraP2, band interpolation and Boltzmann transport, 3 runs (12 atoms, 4 bands): from 7 s (46 irreducible k-points) to 7 s (278 irreducible k-points) on 4 vCPUs (AMD EPYC), summing to 21 s.", "Together these used 15 vCPU-minutes."]}}